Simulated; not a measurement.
{"formula": "CaNiRhAs2", "space_group": "P4/nmm", "property": "Bader charges", "method": {"name": "r²SCAN, with Bader's analysis of the density", "program": "our DFT code", "known_error": "In our tests on over 100 crystals, our DFT code's and VASP's mean charges of an element differed by 0.01 e in the median, and by about 0.3 e at most, in perchlorates, where our DFT code's match a calculation with all the electrons."}, "notes": ["A Bader charge is not an oxidation state: in a salt it's usually smaller, and in an alloy it also counts how the atoms share the space.", "Our own script averages the atoms' charges, and gives any maximum of the density on a bond between two like atoms of a non-metal or metalloid to those atoms.", "Electrons between the atoms, as in an electride, count as an atom's unless the density has a maximum there."], "structure": {"origin_choice": 2, "cell": {"a": 4.159, "c": 9.699}, "sites": [["Ca", "2c", 0.25, 0.25, 0.2589], ["Ni", "2c", 0.25, 0.25, 0.6181], ["Rh", "2a", 0.75, 0.25, 0], ["As", "2b", 0.75, 0.25, 0.5], ["As", "2c", 0.25, 0.25, 0.8564]], "relaxed_in": "r²SCAN", "starting_structure": "a guess, made by putting other elements into another crystal's structure, and relaxing or resizing it with learned potentials"}, "values": {"mean_charges_e": {"Ca": 1.42, "Ni": -0.19, "Rh": -0.36, "As": -0.43}, "mean_basin_volumes_Å3": {"Ca": 12.9, "Ni": 13.7, "Rh": 18.6, "As": 19.4}}, "ground_state": {"method": "r²SCAN", "program": "our DFT code", "energy_above_hull_meV_per_atom": 0, "magnetic_order": "none"}, "run_times": {"this_property": ["Our DFT code, r²SCAN single point with Bader charges (10 atoms, 576 k-points): 34 s on 4 vCPUs (AMD EPYC)."]}}